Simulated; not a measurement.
{"formula": "RaAtF", "space_group": "P4/nmm", "property": "Bader charges", "method": {"name": "r²SCAN+rVV10, with Bader's analysis of the density", "program": "our DFT code", "known_error": "In our tests on over 100 crystals, our DFT code's and VASP's mean charges of an element differed by 0.01 e in the median, and by about 0.3 e at most, in perchlorates, where our DFT code's match a calculation with all the electrons."}, "notes": ["A Bader charge is not an oxidation state: in a salt it's usually smaller, and in an alloy it also counts how the atoms share the space.", "Our own script averages the atoms' charges, and gives any maximum of the density on a bond between two like atoms of a non-metal or metalloid to those atoms.", "The values leave out spin–orbit coupling.", "The remaining notes are on the crystal's structure and ground state.", "Nearly all the compounds of At and Ra from which the hull is built are copies of like elements' compounds, so a missing competing phase is likelier than usual.", "Spin–orbit coupling, left out unless a result names it, is strong in At. In our r²SCAN tests it raised four astatides' formation energies by 0.2 eV per At atom, lowered KAtF₄'s by as much, and narrowed the astatides' gaps by up to 0.9 eV.", "The gap in r²SCAN+rVV10 is typically 20 to 30% too narrow, by our tests.", "With spin–orbit coupling a gap in r²SCAN+rVV10 is usually too narrow, so it needn't be nearer the real one than the gap without."], "structure": {"origin_choice": 2, "cell": {"a": 4.852, "c": 8.17}, "sites": [["Ra", "2c", 0.25, 0.25, 0.1632], ["At", "2c", 0.25, 0.25, 0.6523], ["F", "2a", 0.75, 0.25, 0]], "relaxed_in": "r²SCAN+rVV10", "starting_structure": "a guess, made by putting other elements into another crystal's structure, with its cell estimated from like compounds, by learned potentials and a fit to DFT's volumes"}, "values": {"mean_charges_e": {"Ra": 1.62, "At": -0.73, "F": -0.89}, "mean_basin_volumes_Å3": {"Ra": 29.5, "At": 51.4, "F": 15.3}}, "ground_state": {"method": "r²SCAN+rVV10", "program": "our DFT code", "energy_above_hull_meV_per_atom": 0, "magnetic_order": "none"}, "run_times": {"this_property": ["Our DFT code, r²SCAN+rVV10 single point with Bader charges (6 atoms, 192 k-points): 27 s on 4 vCPUs (Intel Xeon)."]}}